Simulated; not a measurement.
{"formula": "Fr3Pt2O4", "space_group": "Cmcm", "property": "Bader charges", "method": {"name": "r²SCAN, with Bader's analysis of the density", "program": "our DFT code", "known_error": "In our tests on over 100 crystals, our DFT code's and VASP's mean charges of an element differed by 0.01 e in the median, and by about 0.3 e at most, in perchlorates, where our DFT code's match a calculation with all the electrons."}, "notes": ["A Bader charge is not an oxidation state: in a salt it's usually smaller, and in an alloy it also counts how the atoms share the space.", "Our own script averages the atoms' charges, and gives any maximum of the density on a bond between two like atoms of a non-metal or metalloid to those atoms.", "The values leave out spin–orbit coupling.", "The remaining notes are on the crystal's structure and ground state.", "Nearly all the compounds of Fr from which the hull is built are copies of like elements' compounds, so a missing competing phase is likelier than usual.", "The ground state's band edges weren't searched for again with spin–orbit coupling, so its gap with that may be too wide. The ground state's two gaps alone don't show whether spin–orbit coupling has inverted the bands.", "r²SCAN can choose the wrong magnetic order, or give one to a crystal that really has none."], "caution": "The crystal's structure or ground state is in some doubt; see the notes after the results.", "values": {"mean_charges_e": {"Fr": 0.84, "Pt": 0.82, "O": -1.04}, "mean_basin_volumes_Å3": {"Fr": 37.1, "Pt": 21.4, "O": 13.7}}, "structure": {"cell": {"a": 6.53, "b": 10.669, "c": 11.993}, "sites": [["Fr", "4c", 0, 0.2904, 0.25], ["Fr", "8f", 0, 0.346, 0.5775], ["Pt", "4a", 0, 0, 0], ["Pt", "4c", 0, 0.9392, 0.25], ["O", "16h", 0.1925, 0.0622, 0.618]], "relaxed_in": "r²SCAN", "starting_structure": "a guess, made by putting other elements into another crystal's structure, with its cell estimated from like compounds, by learned potentials and a fit to DFT's volumes"}, "ground_state": {"method": "r²SCAN", "program": "our DFT code", "energy_above_hull_meV_per_atom": 0, "magnetic_order": "antiferromagnetic"}, "notes_on_the_results": {"notes": ["The remaining notes are on the crystal's structure and ground state.", "In its magnetic order, a distortion strains the crystal by up to 0.3% and shifts atoms by up to 0.03 Å, which is averaged out in the structure that is given.", "In r²SCAN, a gap as narrow as this crystal's is often half the real one, or less."]}, "run_times": {"this_property": ["Our DFT code, r²SCAN single point with Bader charges (36 atoms, 128 k-points, spin-polarised): 7.6 min on 16 vCPUs (Intel Xeon)."]}}